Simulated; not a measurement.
{"material": "P6₃/m Si₃N₄(10-10) on R-3m Bi₂Te₂Se(0001)", "family": "junctions of semiconductors and insulators", "design": {"substrate": "Bi2Te2Se", "film": "Si3N4", "fit": 1}, "method": "One abrupt interface between two stoichiometric slabs in vacuum, at 0 K, with the film strained to the substrate. Indices are on the axes of each space group's standard setting. Each crystal was relaxed beforehand in r²SCAN+rVV10 in VASP. The learned potential PET-MAD ranked its faces and endings, and with D3 chose the arrangement, and but for magnetic metals and some other magnets set the film's thinning and inner displacements and each slab's far face, which DFT holds as they are. r²SCAN+rVV10 in our DFT code (PAW, 480 eV, dipole correction) relaxed up to 6 Å on each side of the interface, and the same atoms of each slab alone, for up to three pairs of endings. The values are those of the pair with the highest work of separation less the cost of its two cuts, which is the potential's. Band edges are those of the unstrained bulk crystals in HSE06, plus any spin–orbit shift, lined up by the atoms' potentials in each slab's middle, and followed to the interface along any field there. The spin–orbit shifts of Bi₂Te₂Se are HSE06's own, on that build. They're how far the whole zone's edges move, against the mean potential, when the coupling is turned on.", "check_against_measurements": {"summary": "The valence offsets were compared with published measurements on 103 pairs, whatever face was measured, and the conduction offsets on 40, many of them derived from measured gaps. They were 0.91 and 0.93 eV off (root mean square). Half of the valence offsets were within 0.38 eV, but 19 missed by over 1 eV, and the worst by 3.9 eV. Sorted afterwards, those with a face that is said to be made neutral by a partly filled plane, or with a warning of a field, did no better than predicting no change, and those with a gap of over 6 eV were about 1.2 eV off. The work and the dipole are unchecked. About a fifth of the library was added after this comparison: most of its magnets, ordered alloys and semimetals, every crystal of over 24 atoms, and those with Pr, Nd or a noble gas.", "properties": {"valence offset": {"bar": "missed, with a mean error in a change of 0.92 eV, against a bar of 0.35 and 1.76 for predicting no change", "least_change_taken_as_resolved": "0.95 eV"}, "conduction offset": {"bar": "missed, with a mean error in a change of 0.70 eV, against a bar of 0.35 and 1.42 for predicting no change", "least_change_taken_as_resolved": "0.95 eV"}}}, "known_limit": "Our DFT code often warns that a k-mesh, which is shifted off Γ, lacks the crystal's symmetry. For 107 bulk crystals with that warning, the HSE06 gaps were within 0.1 eV of VASP's. Its effect on the slabs is untested.", "warnings": ["Nothing tests how far the two crystals would react in time, or whether this interface could be grown. Other faces, endings or oxygen contents can give very different values."], "caution": "Some of these results are doubtful; see the notes after them.", "substrate": {"formula": "Bi2Te2Se", "space_group": "R-3m", "lattice_lengths_A": [4.306, 4.306, 30.945], "face": "(0001)", "cells_in_the_ending": 1, "outer_planes_before_relaxing": "Te, Bi at 1.8 Å", "on_the_relaxed_bare_face": "each element's outermost atom lies at a depth of 0.0 Å for Te, 1.8 Å for Bi and 3.6 Å for Se", "hse06_gap_eV": 0.24, "r2scan_rvv10_gap_without_spin_orbit_coupling_eV": 0.54, "spin_orbit_coupling_included": true, "bare_ionisation_energy_eV": 5.41, "bare_electron_affinity_eV": 5.17}, "film": {"formula": "Si3N4", "space_group": "P6_3/m", "lattice_lengths_A": [7.597, 7.597, 2.903], "face": "(10-10)", "cells_in_the_ending": 1, "outer_planes_before_relaxing": "Si, N₃ at 0.6 Å, Si at 1.1 Å, Si at 1.5 Å", "on_the_relaxed_bare_face": "each element's outermost atom lies at a depth of 0.0 Å for N and 0.1 Å for Si", "note": "The lattice lengths are the unstrained crystal's, and the bare levels the strained film's.", "hse06_gap_eV": 5.78, "r2scan_rvv10_gap_without_spin_orbit_coupling_eV": 4.97, "spin_orbit_coupling_included": false, "bare_ionisation_energy_eV": 7.83, "bare_electron_affinity_eV": 2.05}, "fit": "3 cells of Si₃N₄(10-10) on 4 of Bi₂Te₂Se(0001), with [1-210] along [10-10], in 64.2 Å² and 186 atoms; the film is strained by −1.1% and −1.8% in the plane and +1.1% along its normal", "values": {"valence_offset_eV": -1.2, "conduction_offset_eV": 4.34, "work_of_separation_J_per_m2": 0.68, "shortest_distance_across_A": 2.19, "interface_dipole_eV": 1.22, "alignment": "straddling (type I), with the lower conduction edge in Bi₂Te₂Se and the higher valence edge in Bi₂Te₂Se"}, "standard_errors": {}, "definitions": {"valence_offset_eV": "The film's valence edge less the substrate's.", "conduction_offset_eV": "The film's conduction edge less the substrate's.", "work_of_separation_J_per_m2": "The energy to part the interface into two relaxed slabs, with the film still strained.", "shortest_distance_across_A": "The shortest distance between an atom of the substrate and one of the film.", "interface_dipole_eV": "How far joining raises the film's levels against the substrate's, from where a common vacuum level puts them."}, "search": ["the learned potential PET-MAD, with D3's dispersion, relaxed 32 placings, and has a work of separation of 0.70 J/m² for this one", "Bi₂Te₂Se ends, before relaxing and in one cell of its face, in Te, Bi at 1.8 Å", "Si₃N₄ ends, before relaxing and in one cell of its face, in Si, N₃ at 0.6 Å, Si at 1.1 Å, Si at 1.5 Å"], "other_endings": [], "bonding": "shortest distance across 2.19 Å (N–Te, the film's atom first); contacts within 1.17 times their covalent radii and 0.7 Å of both atoms' shortest: N–Te 1.6 per nm² at 2.19 Å, Si–Te 3.1 per nm² at 2.59 Å", "structure": {"cell_A": [[0.0, 7.459, 0.0], [-8.613, 0.0, 0.0], [0.0, 0.0, 61.44]], "symbols": "Te Bi Se Bi Te Te Bi Se Bi Te Te Bi Se Bi Te Te Bi Se Bi Te Te Bi Se Bi Te Te Bi Se Bi Te Te Bi Se Bi Te Te Bi Se Bi Te Te Bi Se Bi Te Te Bi Se Bi Te Te Bi Se Bi Te Te Bi Se Bi Te Si N N N Si Si N N Si Si N N N Si Si N N N Si Si N N Si Si N N N Si Si N N N Si Si N N Si Si N N N Si Si N N N Si Si N N Si Si N N N Si Si N N N Si Si N N Si Si N N N Si Si N N N Si Si N N Si Si N N N Si Si N N N Si Si N N Si Si N N N Si Si N N N Si Si N N Si Si N N N Si Si N N N Si Si N N Si Si N N N Si", "substrate_atoms": 60, "positions_from_the_learned_potential_A": [[-4.3, 0.0, 6.52], [-2.15, 1.25, 8.28], [-4.3, 2.49, 10.13], [-0.0, 0.0, 11.97], [-2.15, 1.24, 13.73], [-4.31, 2.49, 16.83], [-0.0, 0.0, 18.59], [-2.15, 1.24, 20.44], [-4.31, 2.49, 22.28], [-2.15, 3.73, 24.04], [-2.15, 1.24, 27.15], [-4.31, 2.49, 28.9], [-4.31, 7.45, 30.78], [-2.15, 1.41, 32.62], [-4.32, 2.42, 34.52], [-6.45, 3.73, 6.52], [-4.3, 4.98, 8.28], [-6.45, 6.22, 10.13], [-2.15, 3.73, 11.97], [-4.31, 4.97, 13.73], [-6.46, 6.22, 16.83], [-2.15, 3.73, 18.59], [-4.31, 4.97, 20.44], [-6.46, 6.22, 22.28], [-4.31, 7.46, 24.04], [-4.31, 4.97, 27.15], [-6.46, 6.22, 28.9], [-6.39, 3.73, 30.78], [-4.32, 4.77, 32.64], [-6.57, 6.22, 34.23], [-8.6, 0.0, 6.52], [-6.45, 1.25, 8.28], [-8.61, 2.49, 10.13], [-4.31, 0.0, 11.97], [-6.46, 1.24, 13.73], [-8.61, 2.49, 16.83], [-4.31, 0.0, 18.59], [-6.46, 1.24, 20.44], [-0.0, 2.49, 22.28], [-6.46, 3.73, 24.04], [-6.46, 1.24, 27.15], [-0.0, 2.49, 28.9], [-0.0, 0.02, 30.7], [-6.5, 1.41, 32.62], [-0.0, 2.53, 34.48], [-2.14, 3.73, 6.52], [-8.61, 4.98, 8.28], [-2.15, 6.22, 10.13], [-6.46, 3.73, 11.97], [-0.0, 4.97, 13.73], [-2.15, 6.22, 16.83], [-6.46, 3.73, 18.59], [-0.0, 4.97, 20.44], [-2.15, 6.22, 22.28], [-0.0, 7.46, 24.04], [-8.61, 4.97, 27.15], [-2.15, 6.22, 28.9], [-2.24, 3.73, 30.78], [-0.01, 4.83, 32.49], [-2.06, 6.22, 34.22], [-2.89, 6.36, 54.8], [-4.32, 2.4, 54.92], [-4.32, 7.16, 54.9], [-2.89, 4.77, 54.58], [-4.32, 3.84, 54.17], [-4.32, 1.18, 53.85], [-2.89, 0.87, 52.89], [-4.32, 3.78, 52.43], [-2.89, 3.71, 51.48], [-2.89, 0.74, 51.15], [-4.32, 7.38, 50.68], [-2.89, 5.04, 50.4], [-2.89, 2.32, 50.46], [-4.32, 5.84, 49.91], [-2.88, 2.55, 48.75], [-4.32, 6.06, 48.2], [-4.32, 3.35, 48.23], [-2.89, 1.0, 48.01], [-4.32, 0.18, 47.53], [-4.32, 4.7, 47.16], [-2.88, 4.65, 46.2], [-4.32, 0.01, 45.81], [-2.89, 7.43, 44.85], [-2.89, 4.48, 44.47], [-4.32, 3.66, 44.0], [-2.89, 1.31, 43.77], [-2.89, 6.06, 43.8], [-4.32, 2.11, 43.26], [-2.88, 6.28, 42.09], [-4.32, 2.37, 41.52], [-4.32, 7.09, 41.62], [-2.88, 4.75, 41.29], [-4.32, 3.96, 40.82], [-4.32, 0.96, 40.54], [-2.88, 0.88, 39.61], [-4.32, 3.96, 39.01], [-2.8, 3.42, 38.1], [-2.89, 0.66, 37.88], [-4.32, 7.15, 37.61], [-2.85, 4.87, 37.12], [-2.93, 2.12, 37.12], [-4.32, 5.47, 37.68], [-5.76, 6.36, 54.8], [-7.19, 2.4, 54.92], [-7.19, 7.16, 54.9], [-5.76, 4.77, 54.58], [-7.19, 3.84, 54.17], [-7.19, 1.18, 53.85], [-5.76, 0.87, 52.89], [-7.19, 3.78, 52.43], [-5.76, 3.71, 51.48], [-5.76, 0.74, 51.15], [-7.19, 7.38, 50.68], [-5.76, 5.04, 50.4], [-5.76, 2.32, 50.46], [-7.19, 5.84, 49.91], [-5.76, 2.55, 48.75], [-7.19, 6.06, 48.2], [-7.19, 3.35, 48.23], [-5.76, 1.0, 48.01], [-7.19, 0.18, 47.53], [-7.19, 4.7, 47.16], [-5.76, 4.65, 46.2], [-7.19, 0.01, 45.81], [-5.76, 7.43, 44.85], [-5.76, 4.48, 44.47], [-7.19, 3.66, 44.0], [-5.76, 1.31, 43.77], [-5.76, 6.06, 43.8], [-7.19, 2.11, 43.26], [-5.76, 6.28, 42.09], [-7.19, 2.34, 41.56], [-7.19, 7.09, 41.63], [-5.76, 4.75, 41.29], [-7.2, 3.91, 40.84], [-7.2, 0.96, 40.54], [-5.76, 0.88, 39.61], [-7.21, 3.68, 39.13], [-5.84, 3.42, 38.1], [-5.76, 0.67, 37.88], [-7.2, 7.25, 37.47], [-5.79, 4.87, 37.12], [-5.72, 2.12, 37.12], [-7.16, 5.75, 36.73], [-0.02, 6.36, 54.8], [-1.45, 2.4, 54.92], [-1.45, 7.16, 54.9], [-0.01, 4.77, 54.58], [-1.45, 3.84, 54.17], [-1.45, 1.18, 53.85], [-0.01, 0.87, 52.89], [-1.45, 3.78, 52.43], [-0.02, 3.71, 51.48], [-0.02, 0.74, 51.15], [-1.45, 7.38, 50.68], [-0.01, 5.04, 50.4], [-0.01, 2.32, 50.46], [-1.45, 5.84, 49.91], [-0.01, 2.55, 48.75], [-1.45, 6.06, 48.2], [-1.45, 3.35, 48.23], [-0.01, 1.0, 48.01], [-1.45, 0.18, 47.53], [-1.45, 4.7, 47.16], [-0.01, 4.65, 46.2], [-1.45, 0.01, 45.81], [-0.01, 7.43, 44.85], [-0.01, 4.48, 44.47], [-1.45, 3.66, 44.0], [-0.01, 1.31, 43.77], [-0.01, 6.06, 43.8], [-1.45, 2.11, 43.26], [-0.01, 6.28, 42.09], [-1.45, 2.34, 41.56], [-1.45, 7.09, 41.63], [-0.02, 4.75, 41.31], [-1.44, 3.91, 40.84], [-1.44, 0.96, 40.54], [-0.01, 0.84, 39.6], [-1.43, 3.68, 39.13], [-0.02, 3.53, 38.12], [-0.02, 0.71, 37.86], [-1.44, 7.25, 37.47], [-0.02, 4.92, 36.98], [-0.02, 2.2, 37.16], [-1.48, 5.75, 36.73]], "relaxed_positions_A": [[-4.3, 0.0, 6.52], [-2.15, 1.25, 8.28], [-4.3, 2.49, 10.13], [0.0, 0.0, 11.97], [-2.15, 1.24, 13.73], [-4.31, 2.49, 16.83], [0.0, 0.0, 18.59], [-2.15, 1.24, 20.44], [-4.31, 2.49, 22.28], [-2.15, 3.73, 24.04], [-2.15, 1.24, 27.15], [-4.31, 2.49, 28.9], [-4.31, 7.44, 30.74], [-2.05, 1.48, 32.7], [-4.31, 2.48, 34.52], [-6.45, 3.73, 6.52], [-4.3, 4.98, 8.28], [-6.45, 6.22, 10.13], [-2.15, 3.73, 11.97], [-4.31, 4.97, 13.73], [-6.46, 6.22, 16.83], [-2.15, 3.73, 18.59], [-4.31, 4.97, 20.44], [-6.46, 6.22, 22.28], [-4.31, 7.46, 24.04], [-4.31, 4.97, 27.15], [-6.46, 6.22, 28.9], [-6.39, 3.72, 30.78], [-4.31, 4.79, 32.58], [-6.59, 6.21, 34.17], [-8.6, 0.0, 6.52], [-6.45, 1.25, 8.28], [-8.61, 2.49, 10.13], [-4.31, 0.0, 11.97], [-6.46, 1.24, 13.73], [-8.61, 2.49, 16.83], [-4.31, 0.0, 18.59], [-6.46, 1.24, 20.44], [0.0, 2.49, 22.28], [-6.46, 3.73, 24.04], [-6.46, 1.24, 27.15], [0.0, 2.49, 28.9], [-0.0, 0.02, 30.7], [-6.57, 1.48, 32.7], [-0.0, 2.43, 34.93], [-2.14, 3.73, 6.52], [-8.61, 4.98, 8.28], [-2.15, 6.22, 10.13], [-6.46, 3.73, 11.97], [0.0, 4.97, 13.73], [-2.15, 6.22, 16.83], [-6.46, 3.73, 18.59], [0.0, 4.97, 20.44], [-2.15, 6.22, 22.28], [0.0, 7.46, 24.04], [-8.61, 4.97, 27.15], [-2.15, 6.22, 28.9], [-2.22, 3.72, 30.78], [-0.0, 4.64, 32.53], [-2.03, 6.2, 34.17], [-2.88, 6.37, 54.77], [-4.31, 2.41, 54.89], [-4.32, 7.17, 54.87], [-2.88, 4.77, 54.55], [-4.32, 3.85, 54.15], [-4.32, 1.19, 53.82], [-2.88, 0.88, 52.86], [-4.32, 3.79, 52.4], [-2.88, 3.72, 51.45], [-2.88, 0.75, 51.12], [-4.32, 7.39, 50.66], [-2.88, 5.05, 50.38], [-2.88, 2.33, 50.44], [-4.32, 5.85, 49.89], [-2.88, 2.56, 48.72], [-4.32, 6.07, 48.17], [-4.32, 3.36, 48.2], [-2.88, 1.01, 47.98], [-4.32, 0.19, 47.5], [-4.32, 4.7, 47.13], [-2.88, 4.66, 46.17], [-4.32, 0.02, 45.78], [-2.88, 7.43, 44.82], [-2.88, 4.49, 44.44], [-4.32, 3.67, 43.97], [-2.88, 1.32, 43.74], [-2.88, 6.07, 43.77], [-4.32, 2.12, 43.23], [-2.88, 6.29, 42.06], [-4.32, 2.38, 41.49], [-4.32, 7.1, 41.59], [-2.87, 4.76, 41.26], [-4.32, 3.96, 40.8], [-4.32, 0.96, 40.5], [-2.88, 0.89, 39.58], [-4.32, 3.96, 38.98], [-2.8, 3.43, 38.06], [-2.88, 0.69, 37.84], [-4.32, 7.17, 37.58], [-2.85, 4.88, 37.1], [-2.9, 2.14, 37.09], [-4.32, 5.5, 37.64], [-5.75, 6.37, 54.77], [-7.18, 2.41, 54.89], [-7.19, 7.17, 54.87], [-5.75, 4.77, 54.55], [-7.19, 3.85, 54.15], [-7.19, 1.19, 53.82], [-5.75, 0.88, 52.86], [-7.19, 3.79, 52.4], [-5.75, 3.72, 51.45], [-5.75, 0.75, 51.12], [-7.19, 7.39, 50.66], [-5.75, 5.05, 50.38], [-5.75, 2.33, 50.44], [-7.19, 5.85, 49.89], [-5.75, 2.56, 48.72], [-7.19, 6.07, 48.17], [-7.19, 3.36, 48.2], [-5.75, 1.01, 47.98], [-7.19, 0.19, 47.5], [-7.19, 4.7, 47.13], [-5.75, 4.66, 46.17], [-7.19, 0.02, 45.78], [-5.75, 7.43, 44.82], [-5.75, 4.49, 44.44], [-7.19, 3.67, 43.97], [-5.75, 1.32, 43.74], [-5.75, 6.07, 43.77], [-7.19, 2.12, 43.23], [-5.75, 6.29, 42.06], [-7.19, 2.35, 41.53], [-7.19, 7.1, 41.59], [-5.76, 4.76, 41.26], [-7.2, 3.92, 40.81], [-7.19, 0.97, 40.5], [-5.76, 0.89, 39.58], [-7.21, 3.67, 39.1], [-5.83, 3.43, 38.06], [-5.75, 0.68, 37.84], [-7.19, 7.26, 37.42], [-5.78, 4.88, 37.1], [-5.73, 2.14, 37.09], [-7.15, 5.76, 36.67], [-0.01, 6.37, 54.77], [-1.44, 2.41, 54.89], [-1.45, 7.17, 54.87], [-0.01, 4.77, 54.55], [-1.45, 3.85, 54.15], [-1.45, 1.19, 53.82], [-0.01, 0.88, 52.86], [-1.45, 3.79, 52.4], [-0.01, 3.72, 51.45], [-0.01, 0.75, 51.12], [-1.45, 7.39, 50.66], [-0.01, 5.05, 50.38], [-0.01, 2.33, 50.44], [-1.45, 5.85, 49.89], [-0.01, 2.56, 48.72], [-1.45, 6.07, 48.17], [-1.45, 3.36, 48.2], [-0.01, 1.01, 47.98], [-1.45, 0.19, 47.5], [-1.45, 4.7, 47.13], [-0.01, 4.66, 46.17], [-1.45, 0.02, 45.78], [-0.01, 7.43, 44.82], [-0.01, 4.49, 44.44], [-1.45, 3.67, 43.97], [-0.01, 1.32, 43.74], [-0.01, 6.07, 43.77], [-1.45, 2.12, 43.23], [-0.01, 6.29, 42.06], [-1.44, 2.35, 41.53], [-1.44, 7.1, 41.59], [-0.01, 4.75, 41.28], [-1.44, 3.92, 40.81], [-1.44, 0.97, 40.5], [-0.01, 0.89, 39.55], [-1.42, 3.67, 39.09], [-0.01, 3.57, 38.1], [-0.01, 0.69, 37.83], [-1.44, 7.26, 37.42], [-0.01, 4.93, 36.95], [-0.01, 2.21, 37.11], [-1.48, 5.76, 36.67]], "largest_force_eV_per_A": 0.052}, "notes_on_the_results": {"warnings": ["Spin–orbit coupling may close or invert Bi₂Te₂Se's gap, so its edges may be out by a few tenths of an eV.", "The slab of Si₃N₄ carries a field, by which its levels are put 0.15 eV higher at the interface than in its middle. The values are less sure for that.", "Alone, the slab of Si₃N₄ has states deep in its gap, as a face that isn't fully reconstructed does. Its bare levels, the dipole and the work may therefore be far from a real surface's, and so may the line-up where the crystals hardly bond.", "The comparison with measurements had no search of the whole zone, and took every spin–orbit shift from r²SCAN, so it doesn't test how the edges of Bi₂Te₂Se are found here."]}, "run_times": ["structure search with the learned potential PET-MAD and D3 (186 atoms): 490 s on 16 vCPUs (AMD EPYC).", "r²SCAN+rVV10 potentials and edges of a bulk crystal in our DFT code, 2 runs (5 to 14 atoms): 7 to 8 s each on 16 vCPUs (AMD EPYC).", "HSE06 band edges of a bulk crystal in our DFT code, 2 runs (5 to 14 atoms): 10 to 12 s each on 16 vCPUs (AMD EPYC).", "r²SCAN+rVV10 relaxation of a slab in our DFT code, 3 runs (60 to 186 atoms): 26 to 1,543 s each on 16 vCPUs (AMD EPYC, Intel Xeon).", "r²SCAN+rVV10 single point of a slab in our DFT code, 3 runs (60 to 186 atoms): 92 to 580 s each on 16 vCPUs (AMD EPYC, Intel Xeon).", "HSE06 band edges of Bi₂Te₂Se, at listed points and over the zone, in our DFT code (5 atoms): 17 s on 16 vCPUs (Intel Xeon).", "HSE06 band edges of Bi₂Te₂Se over the zone, without and with spin–orbit coupling, each started from r²SCAN, in our DFT code (5 atoms): 172 s on 16 vCPUs (Intel Xeon).", "HSE06 band edges of Si₃N₄, at listed points and over the zone, in our DFT code (14 atoms): 13 s on 16 vCPUs (Intel Xeon)."]}